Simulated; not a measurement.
{"formula": "Li6IrO6", "space_group": "R-3", "property": "altermagnetism and spin splitting", "method": {"name": "r²SCAN", "program": "dft", "known_error": "Its classing of a given order agreed with a second analysis for all 137 antiferromagnets in our tests, so it is as sure as the calculated order and structure."}, "notes": ["In the calculated order, spins are opposed in all of the Ir–Ir pairs at 5.04 Å and in none at 6.43 Å. The real crystal's pattern can be another.", "The values leave out spin–orbit coupling.", "The remaining notes are on the crystal's structure and ground state.", "With spin–orbit coupling a gap in r²SCAN is usually too narrow, so it needn't be nearer the real one than the gap without.", "The magnetic orders were compared without spin–orbit coupling, which is strong on Ir, and can change which is lowest.", "r²SCAN can choose the wrong magnetic order, or give one to a crystal that really has none."], "caution": "The crystal's structure or ground state is in some doubt; see the notes after the results.", "structure": {"cell": {"a": 7.778, "c": 6.895}, "sites": [["Li", "18f", 0.0383, 0.2639, 0.6771], ["Ir", "3a", 0, 0, 0], ["O", "18f", 0.0554, 0.2243, 0.1642]], "relaxed_in": "r²SCAN", "starting_structure": "a guess, made by putting other elements into another crystal's structure, and relaxing or resizing it with learned potentials"}, "values": {"is_altermagnet": false, "largest_spin_moment_within_a_sphere_μB": 1.19}, "ground_state": {"method": "r²SCAN", "program": "dft", "energy_above_hull_meV_per_atom": 0, "magnetic_order": "antiferromagnetic"}, "notes_on_the_results": {"notes": ["It isn't an altermagnet, since a translation takes one spin's atoms to the other's, which makes the two spins' bands the same at every k-point. None of the orders that were searched is one.", "The remaining notes are on the crystal's structure and ground state.", "Without a U, the gap in r²SCAN of a compound with moments on an open d shell can be several times too narrow."]}}